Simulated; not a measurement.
{"formula": "Sr2C2At", "space_group": "C2/c", "property": "plasma frequency and Fermi velocity", "method": {"name": "r²SCAN+rVV10", "program": "The DFT code and BoltzTraP2 26.3.1", "known_error": "In our tests on 28 metals, its plasma frequencies missed the measured ones by 13% in the median and were mostly too high, most of all in the magnets Fe and FeSn, at 1.7 and 2.6 times the measured."}, "notes": ["BoltzTraP2 interpolated the bands from 257 irreducible k-points. The sums over the Fermi surface are at 300 K, without spin–orbit coupling. The plasma frequency is Drude's, unscreened. All electrons are taken to have one mean free path λ, which isn't calculated. Correlations that make electrons heavier are left out.", "The remaining notes are on the crystal's structure and ground state.", "Nearly all the compounds of At from which the hull is built are copies of like elements' compounds, so a missing competing phase is likelier than usual.", "Spin–orbit coupling, left out unless a result names it, is strong in At. In our r²SCAN tests it raised four astatides' formation energies by 0.2 eV per At atom, lowered KAtF₄'s by as much, and narrowed the astatides' gaps by up to 0.9 eV."], "values": {"plasma_frequency_eV": 2.21, "rms_fermi_velocity_1e5_m_per_s": 3.08, "resistivity_times_mean_free_path_1e-16_ohm_m2": 33.4, "lowest_plasma_frequency_eV": 1.44, "highest_plasma_frequency_eV": 2.61, "resistivity_times_mean_free_path_along_best_axis_1e-16_ohm_m2": 25.9, "resistivity_times_mean_free_path_along_worst_axis_1e-16_ohm_m2": 62.0}, "structure": {"cell": {"a": 15.989, "b": 4.487, "c": 7.523, "beta": 101.33}, "sites": [["Sr", "8f", 0.1568, 0.1846, 0.145], ["C", "8f", 0.2299, 0.3567, 0.53], ["At", "4e", 0, 0.7108, 0.25]], "relaxed_in": "r²SCAN+rVV10", "starting_structure": "a guess, made by putting other elements into another crystal's structure, with its cell estimated from like compounds, by learned potentials and a fit to DFT's volumes"}, "ground_state": {"method": "r²SCAN+rVV10", "program": "dft", "energy_above_hull_meV_per_atom": 0, "magnetic_order": "none"}, "notes_on_the_results": {"notes": ["The plasma frequency is 2.61 eV along b, 2.41 along c and 1.44 normal to the bc plane, with a root mean square of 2.21. On their own k-mesh, these sums have 0.52 states per eV and atom at the Fermi level.", "The resistivity times λ is 25.9 × 10⁻¹⁶ Ω m² along b, 28.5 along c and 62.0 normal to the bc plane, with a harmonic mean of 33.4."]}, "run_times": {"this_property": ["r²SCAN+rVV10 single point with band energies, 3 runs (10 atoms, 200 k-points): from 17 s (bands at 82 k-points) to 33 s (bands at 320 k-points) on 16 vCPUs, summing to 67 s.", "BoltzTraP2, band interpolation and Boltzmann transport, 2 runs (10 atoms, 2 bands): 2 s (257 irreducible k-points) and 3 s (82 irreducible k-points) on 4 vCPUs (AMD EPYC).", "Together these used 18 vCPU-minutes."]}}